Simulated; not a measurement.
{"series": "Single impacts of Ar on α-cristobalite SiO₂(101) with 4.9 single silanols per nm², after adding 2.5 HCl per nm², along the normal, aimed at point 1 of an evenly scattered sequence", "what_changes": "the impact's energy", "about": "These values are gathered from the members' own records, and the series may have further members that aren't given here. A pair of members is compared in the methods that have both. The methods disagree on it if two put it in opposite orders, each by more than any stated margin, and it's otherwise too close to tell if one is within that margin. Signs are counted likewise. A percentage is null where the mean size is within the margin. Agreement between methods doesn't show that they're right.", "quantities": [{"quantity": "the projectile's greatest depth beneath the host's highest atom, in Å", "methods_and_checks": ["Each value is from one trajectory of a neutral atom into a slab at rest, by Born–Oppenheimer dynamics in VASP in the functional that is named. It hasn't been checked against measurements."], "members": [{"member": "25 eV", "note": "Its own record lists a doubt.", "r²SCAN": 1.5}, {"member": "50 eV", "note": "Its own record lists a doubt.", "r²SCAN": 4.48}]}, {"quantity": "the greatest kinetic energy of any of the slab's atoms, in eV", "methods_and_checks": ["Each value is from one trajectory of a neutral atom into a slab at rest, by Born–Oppenheimer dynamics in VASP in the functional that is named. It hasn't been checked against measurements."], "members": [{"member": "25 eV", "note": "Its own record lists a doubt.", "r²SCAN": 4.8}, {"member": "50 eV", "note": "Its own record lists a doubt.", "r²SCAN": 6.22}]}, {"quantity": "the potential energy at the step with the greatest force on the projectile, in eV", "methods_and_checks": ["Single points in VASP on structures from one r²SCAN trajectory for each member, counted from the slab at rest and the projectile far away. All the methods share those structures, and what an impact leaves is partly chance, so their agreement doesn't make a jump between members a trend. No such energy has been checked against a measurement."], "members": [{"member": "25 eV", "note": "Its own record lists a doubt.", "r²SCAN": 13.55, "r²SCAN+rVV10": 13.35, "PBEsol": 12.79, "RPBE": 14.22}, {"member": "50 eV", "note": "Its own record lists a doubt.", "r²SCAN": 22.18, "r²SCAN+rVV10": 21.98, "PBEsol": 21.16, "RPBE": 22.87}], "agreement": {"margin": 0.2, "all methods": {"on_each_member's_sign": {"agree": 2, "disagree": 0}, "on_each_pair's_order": {"agree": 1, "disagree": 0}}, "r²SCAN+rVV10 against r²SCAN": {"on_each_member's_sign": {"agree": 2, "disagree": 0}, "on_each_pair's_order": {"agree": 1, "disagree": 0}, "mean_difference": -0.2, "mean_absolute_difference_as_percent_of_the_mean_size": 1.1, "mean_absolute_difference_in_changes_between_members_as_percent_of_their_mean_size": 0.0}, "PBEsol against r²SCAN": {"on_each_member's_sign": {"agree": 2, "disagree": 0}, "on_each_pair's_order": {"agree": 1, "disagree": 0}, "mean_difference": -0.89, "mean_absolute_difference_as_percent_of_the_mean_size": 5.0, "mean_absolute_difference_in_changes_between_members_as_percent_of_their_mean_size": 3.0}, "RPBE against r²SCAN": {"on_each_member's_sign": {"agree": 2, "disagree": 0}, "on_each_pair's_order": {"agree": 1, "disagree": 0}, "mean_difference": 0.68, "mean_absolute_difference_as_percent_of_the_mean_size": 3.8, "mean_absolute_difference_in_changes_between_members_as_percent_of_their_mean_size": 0.2}}}, {"quantity": "the lasting energy of the relaxed slab and of all that left it, in eV", "methods_and_checks": ["Single points in VASP on structures from one r²SCAN trajectory for each member, counted from the slab at rest and the projectile far away. All the methods share those structures, and what an impact leaves is partly chance, so their agreement doesn't make a jump between members a trend. No such energy has been checked against a measurement. The periodic cells are small, which can change what leaves and the damage. Such cells were tested against much larger ones with Ar, on a learned potential. Where either cell lost an atom off its top, both lost as many in about 70%. The counts of broken bonds differed by 28% of their mean. Bonds are judged by distance."], "members": [{"member": "25 eV", "note": "Its own record lists a doubt.", "r²SCAN": 1.09, "r²SCAN+rVV10": 1.26, "PBEsol": 1.43, "RPBE": 0.52}, {"member": "50 eV", "note": "Its own record lists a doubt.", "r²SCAN": 11.51, "r²SCAN+rVV10": 11.37, "PBEsol": 10.63, "RPBE": 11.39}], "agreement": {"margin": 0.3, "all methods": {"on_each_member's_sign": {"agree": 2, "disagree": 0}, "on_each_pair's_order": {"agree": 1, "disagree": 0}}, "r²SCAN+rVV10 against r²SCAN": {"on_each_member's_sign": {"agree": 2, "disagree": 0}, "on_each_pair's_order": {"agree": 1, "disagree": 0}, "mean_difference": 0.015, "mean_absolute_difference_as_percent_of_the_mean_size": 2.5, "mean_absolute_difference_in_changes_between_members_as_percent_of_their_mean_size": 3.0}, "PBEsol against r²SCAN": {"on_each_member's_sign": {"agree": 2, "disagree": 0}, "on_each_pair's_order": {"agree": 1, "disagree": 0}, "mean_difference": -0.27, "mean_absolute_difference_as_percent_of_the_mean_size": 9.7, "mean_absolute_difference_in_changes_between_members_as_percent_of_their_mean_size": 11.7}, "RPBE against r²SCAN": {"on_each_member's_sign": {"agree": 2, "disagree": 0}, "on_each_pair's_order": {"agree": 1, "disagree": 0}, "mean_difference": -0.345, "mean_absolute_difference_as_percent_of_the_mean_size": 5.5, "mean_absolute_difference_in_changes_between_members_as_percent_of_their_mean_size": 4.3}}}]}